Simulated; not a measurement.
{"series": "Adsorption of CHx on Si(100)-(2×1), with one H on each dimer atom", "what_changes": "the number of H", "about": "These values are gathered from the members' own records, and the series may have further members that aren't given here. A pair of members is compared in the methods that have both. The methods disagree on it if two put it in opposite orders, each by more than any stated margin, and it's otherwise too close to tell if one is within that margin. Signs are counted likewise. A percentage is null where the mean size is within the margin. Agreement between methods doesn't show that they're right.", "quantities": [{"quantity": "adsorption energy, in eV", "methods_and_checks": ["Plane-wave PAW DFT, with one adsorbate in a periodic slab's cell. A learned potential proposed the poses, r²SCAN+rVV10 relaxed the best, and the other functionals took its lowest structure, which they relaxed again on metals and left as it was elsewhere, so another form may be lower in them. Each value is for the lowest structure found in which the adsorbate stays whole, counted from the clean slab and the free adsorbate, and is negative for binding. A member that reacted in every start, or in effect in its lowest structure, is missing. Reactions weren't searched for and no barrier was calculated, so a member with no remark on a lower product may be only metastable too. Members can also differ in their cell, as each one's coverage shows, and unlike surfaces in their slab's thickness and in how fully they're ended."], "members": [{"member": "CH3", "note": "0.8 per nm²; C bonded to the surface's Si at 1.88 Å, with 1 Si–Si bond of the slab opened; the search also met a lower product of a reaction, at -1.30 eV in r²SCAN+rVV10; its class is unchecked against measurements", "r²SCAN+rVV10": -1.03, "rev-vdW-DF2": -1.13, "RPBE-D3": -1.07, "HSE06-D3": -1.16, "ωB97M-V": -1.12}, {"member": "CH4", "note": "0.8 per nm²; no bond to the surface; its class is unchecked against measurements", "r²SCAN+rVV10": -0.12, "rev-vdW-DF2": -0.12, "RPBE-D3": -0.13, "HSE06-D3": -0.16, "ωB97M-V": -0.16}], "agreement": {"margin": 0.05, "all methods": {"on_each_member's_sign": {"agree": 2, "disagree": 0}, "on_each_pair's_order": {"agree": 1, "disagree": 0}}, "rev-vdW-DF2 against r²SCAN+rVV10": {"on_each_member's_sign": {"agree": 2, "disagree": 0}, "on_each_pair's_order": {"agree": 1, "disagree": 0}, "mean_difference": -0.05, "mean_absolute_difference_as_percent_of_the_mean_size": 8.7, "mean_absolute_difference_in_changes_between_members_as_percent_of_their_mean_size": 11.0}, "RPBE-D3 against r²SCAN+rVV10": {"on_each_member's_sign": {"agree": 2, "disagree": 0}, "on_each_pair's_order": {"agree": 1, "disagree": 0}, "mean_difference": -0.025, "mean_absolute_difference_as_percent_of_the_mean_size": 4.3, "mean_absolute_difference_in_changes_between_members_as_percent_of_their_mean_size": 3.3}, "HSE06-D3 against r²SCAN+rVV10": {"on_each_member's_sign": {"agree": 2, "disagree": 0}, "on_each_pair's_order": {"agree": 1, "disagree": 0}, "mean_difference": -0.085, "mean_absolute_difference_as_percent_of_the_mean_size": 14.8, "mean_absolute_difference_in_changes_between_members_as_percent_of_their_mean_size": 9.9}, "ωB97M-V against r²SCAN+rVV10": {"on_each_member's_sign": {"agree": 2, "disagree": 0}, "on_each_pair's_order": {"agree": 1, "disagree": 0}, "mean_difference": -0.065, "mean_absolute_difference_as_percent_of_the_mean_size": 11.3, "mean_absolute_difference_in_changes_between_members_as_percent_of_their_mean_size": 5.5}}}]}